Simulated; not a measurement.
{"formula": "Ba5RhBi2", "space_group": "Pbam", "property": "Bader charges", "method": {"name": "r²SCAN+rVV10, with Bader's analysis of the density", "program": "our DFT code", "known_error": "In our tests on over 100 crystals, our DFT code's and VASP's mean charges of an element differed by 0.01 e in the median, and by about 0.3 e at most, in perchlorates, where our DFT code's match a calculation with all the electrons."}, "notes": ["Sites are numbered by element in the order of the structure's list, and are given only where an element's atoms differ by 0.05 e or more.", "A Bader charge is not an oxidation state: in a salt it's usually smaller, and in an alloy it also counts how the atoms share the space.", "Our own script averages the atoms' charges, and gives any maximum of the density on a bond between two like atoms of a non-metal or metalloid to those atoms.", "Electrons between the atoms, as in an electride, count as an atom's unless the density has a maximum there.", "The values leave out spin–orbit coupling."], "values": {"mean_charges_e": {"Ba": 1.1, "Rh": -1.9, "Bi": -1.81}, "charges_of_unlike_sites_e": {"Ba1": 1.11, "Ba2": 1.14, "Ba3": 1.07}, "mean_basin_volumes_Å3": {"Ba": 32.2, "Rh": 43.8, "Bi": 56.1}}, "structure": {"cell": {"a": 8.962, "b": 13.788, "c": 5.127}, "sites": [["Ba", "2a", 0, 0, 0], ["Ba", "4g", 0.1349, 0.3047, 0], ["Ba", "4h", 0.185, 0.5725, 0.5], ["Rh", "2c", 0, 0.5, 0], ["Bi", "4h", 0.0748, 0.8295, 0.5]], "relaxed_in": "r²SCAN+rVV10", "starting_structure": "a guess, made by putting other elements into another crystal's structure, and relaxing or resizing it with learned potentials"}, "ground_state": {"method": "r²SCAN+rVV10", "program": "our DFT code", "energy_above_hull_meV_per_atom": 0, "magnetic_order": "none"}, "run_times": {"this_property": ["Our DFT code, r²SCAN+rVV10 single point with Bader charges (16 atoms, 144 k-points): 29 s on 16 vCPUs (AMD EPYC)."]}}